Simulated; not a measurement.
{"series": "Thermal ALD from [RuCl2(CO)3]2 and AlH3(N(CH3)3)", "what_changes": "the film or its face", "about": "These values are gathered from the members' own records, and the series may have further members that aren't given here. A pair of members is compared in the methods that have both. The methods disagree on it if two put it in opposite orders, each by more than any stated margin, and it's otherwise too close to tell if one is within that margin. Signs are counted likewise. A percentage is null where the mean size is within the margin. Agreement between methods doesn't show that they're right.", "quantities": [{"quantity": "the lowest temperature at which the precursor by itself goes on depositing its metal, or a carbide, nitride, oxide or phosphide of it, in K", "methods_and_checks": ["Our own mean-field simulations of thermal ALD on one face of the film, every 25 °C from 50 to 650 °C, with rate constants from plane-wave DFT: rev-vdW-DF2's structures and vibrations, and each functional's single points. Doses are 10 Pa of the precursor for 2 s and 100 Pa of each co-reactant for 10 s. optB88-vdW is close kin to rev-vdW-DF2, and RPBE has no dispersion, which can give a molecule a false barrier to landing. The model has only the film's own surface and buries free carbon only where a quantity says so, so it can miss the decomposition that ends a real window. It assumes that by-products never return, so that an uphill cycle can run, that a dose of Si or B limits itself, and that just one layer of a compound film can react in a cycle, and mixes freely. It also assumes that H and a co-reactant's own species don't crowd the precursor's, though in DFT's layers they do. Many windows rest on that, so a note gives rev-vdW-DF2's value with shared crowding where it differs. Each cycle has its own list of steps, whose choice can change a carbon-bearing precursor's growth hundreds of times, and decide whether there is any. A full layer can jam, since a step's products need their whole size in it, which can give a false lack of growth. Growth can be very sensitive to those sizes: making one residue 7% smaller cut one cycle's a hundredfold, and giving fragments that differ only in H their own sizes, in place of one, moved some onsets by over 200 K, in several functionals alike. Growth counts as the film's where it's near its composition, the precursor doesn't go on depositing with its residues, and no one foreign solid stays favoured, with over one atom a nm² of its foreign elements on the face, through all the doses (in unlimited growth, the precursor's) of the last cycle, or of most of the last ones where they swing. One usually is after some dose, so a real film may be impure. Growth doesn't count as self-limited where a longer dose of the precursor, or of a co-reactant with Al or Zn, was found to raise the deposit steeply, to several layers. All four functionals put every checked deposition from a halide, a carbonyl or RuO4 too far uphill, by about half of its enthalpy's mean size, so a lack of growth, or etching, may be false even where they agree. This model missed our pass mark against published processes (70% of each outcome right, and temperatures within 50 K, better than guessing their median and 75% in order). So did an earlier version, whose cases guided its changes. It ran at its own doses, on flat faces, and is fitted to no case, but wasn't built blind to any. Growth counted, self-limited or not, at any temperature that the paper tried, unless one foreign solid stayed favoured. The figures are rev-vdW-DF2's. Its new cases are too few for a pass. Of 6 processes that grew the metal, it grew it in 3, but all of those are just old cases with one more dose. In 6 that grew an oxide or a nitride, it grew no metal, but nothing else either. For 7 precursors, its temperatures of decomposition were a mean 219 K from the published ones (42% of the absolute temperature; +162 K with its sign), or 120 K (23%; +40 K) if their carbon can become graphite, against 85 K for guessing their median. Many of the published ones are only upper bounds, and one is disputed. On the old cases, which are no test of the changes, it grew the metal in 19 of the 24 that did (RPBE in 4, and rev-vdW-DF2 in 2 if every adsorbate crowds every other), and wrongly in 3 of the 11 that didn't. It was off by 78 K (16%; +58 K) in 18 lowest reported temperatures of growth, against 47 K for guessing, and by 267 K (50%; +255 K) in 8 of decomposition, or 126 K (24%; +37 K) with graphite, against 86 K. Temperatures outside 50 to 650 °C count as those ends, and without graphite 9 of the 15 precursors didn't decompose below 650 °C. Most of the processes that grew the metal burn the ligands of Ru, Rh or Ir, and none confirms the model's growth from a chloride, or of a silicide or an aluminide. The model also missed our pass mark on published processes for Co, Cu, Ni, Pt, W and four nitrides, with no silicide or aluminide among them. They were listed beforehand, but the model was then changed after runs on closely related cycles, and a few weren't calculated. In rev-vdW-DF2 it grew the metal in 13 of 15 that did (7 if every adsorbate crowds every other, and 4 in RPBE), though two of those were only a Cu precursor's own decomposition. The count stayed at 13 until more of nitrogen's steps were added, which made it 14, but that came after these results had been seen, so the gain is no test. It grew the metal in just 2 of 12 more that had been set aside as poorer tests. It grew a conducting nitride in 2 of 10 that did, and only from 450 °C. Of 28 that gave an oxide, another nitride or nothing, it wrongly grew the conductor in 11 (4 with that crowding), and nothing in 14. With O₂ or O₃ as the only co-reactant, all 12 processes of Co, Cu, Ni and W really gave oxides, but it gave the metal in 7. It was off by a mean 122 K (23% of the absolute temperature; +89 K with its sign) in 11 lowest reported temperatures of growth, most of all on the nitrides, against 79 K for guessing their median. In 11 temperatures of decomposition, many only bounds and none on Cu or Ni, it was off by 264 K (51%; +264 K), or 135 K (26%; +84 K) with graphite, against 66 K. Those figures count as 650 °C the 2 that didn't grow below that, and the 7 that didn't decompose (1 with graphite)."], "members": [{"member": "Ru(0001)", "note": "The precursor's carbon has no sink in the model's main runs, so any that stays shuts the face, and limits the growth by assumption. A lack of deposition by the precursor alone, or a window's upper end, is therefore no sign that it's stable. In the other limit, if its carbon can also become graphite with no barrier, which may be too easy, the precursor alone first goes on depositing at 300 °C in rev-vdW-DF2. Only bare C atoms and chains become graphite, so any other fragments can jam the face, and delay that by over 100 K. RuCl3 (which is assumed to be as volatile as RuI3) leaves as fast as its vapour pressure in the model allows at 425 to 475 °C in rev-vdW-DF2; 375 to 550 °C in r²SCAN+rVV10; 425 to 525 °C in optB88-vdW. That rate is an upper bound, and the pressure can be several powers of ten off, so any etching, onset or end of growth there is unsure.", "rev-vdW-DF2": 573.0, "r²SCAN+rVV10": 623.0, "optB88-vdW": 598.0, "RPBE": 623.0}, {"member": "RuAl(100)", "note": "Any metal from the precursor by itself grows at this compound face's rates, though it would soon cover the face, so such growth may be false. The precursor's carbon has no sink in the model's main runs, so any that stays shuts the face, and limits the growth by assumption. A lack of deposition by the precursor alone, or a window's upper end, is therefore no sign that it's stable. In the other limit, if its carbon can also become graphite with no barrier, which may be too easy, the precursor alone first goes on depositing at 475 °C in rev-vdW-DF2. Only bare C atoms and chains become graphite, so any other fragments can jam the face, and delay that by over 100 K.", "rev-vdW-DF2": 748.0, "r²SCAN+rVV10": 798.0, "optB88-vdW": 798.0, "RPBE": 848.0}, {"member": "RuAl(110)", "note": "Any metal from the precursor by itself grows at this compound face's rates, though it would soon cover the face, so such growth may be false. The precursor's carbon has no sink in the model's main runs, so any that stays shuts the face, and limits the growth by assumption. A lack of deposition by the precursor alone, or a window's upper end, is therefore no sign that it's stable. In the other limit, if its carbon can also become graphite with no barrier, which may be too easy, the precursor alone first goes on depositing at 300 °C in rev-vdW-DF2. Only bare C atoms and chains become graphite, so any other fragments can jam the face, and delay that by over 100 K. RuCl3 (which is assumed to be as volatile as RuI3) leaves as fast as its vapour pressure in the model allows at 425 to 525 °C in rev-vdW-DF2; 375 to 625 °C in r²SCAN+rVV10; 425 to 500 °C in optB88-vdW. That rate is an upper bound, and the pressure can be several powers of ten off, so any etching, onset or end of growth there is unsure.", "rev-vdW-DF2": 573.0, "r²SCAN+rVV10": 648.0, "optB88-vdW": 598.0, "RPBE": 523.0}], "agreement": {"all methods but RPBE": {"on_each_member's_sign": {"agree": 3, "disagree": 0}, "on_each_pair's_order": {"agree": 2, "disagree": 0, "too_close_to_tell": 1}}, "all methods": {"on_each_member's_sign": {"agree": 3, "disagree": 0}, "on_each_pair's_order": {"agree": 2, "disagree": 0, "too_close_to_tell": 1}}, "r²SCAN+rVV10 against rev-vdW-DF2": {"on_each_member's_sign": {"agree": 3, "disagree": 0}, "on_each_pair's_order": {"agree": 2, "disagree": 0, "too_close_to_tell": 1}, "mean_difference": 58.3, "mean_absolute_difference_as_percent_of_the_mean_size": 9.2, "mean_absolute_difference_in_changes_between_members_as_percent_of_their_mean_size": 14.3}, "optB88-vdW against rev-vdW-DF2": {"on_each_member's_sign": {"agree": 3, "disagree": 0}, "on_each_pair's_order": {"agree": 2, "disagree": 0, "too_close_to_tell": 1}, "mean_difference": 33.3, "mean_absolute_difference_as_percent_of_the_mean_size": 5.3, "mean_absolute_difference_in_changes_between_members_as_percent_of_their_mean_size": 14.3}, "RPBE against rev-vdW-DF2": {"on_each_member's_sign": {"agree": 3, "disagree": 0}, "on_each_pair's_order": {"agree": 2, "disagree": 0, "too_close_to_tell": 1}, "mean_difference": 33.3, "mean_absolute_difference_as_percent_of_the_mean_size": 10.6, "mean_absolute_difference_in_changes_between_members_as_percent_of_their_mean_size": 85.7}}}, {"quantity": "the lowest temperature at which the precursor by itself goes on depositing if its carbon can also become graphite with no barrier, in K", "methods_and_checks": ["Our own mean-field simulations of thermal ALD on one face of the film, every 25 °C from 50 to 650 °C, with rate constants from plane-wave DFT: rev-vdW-DF2's structures and vibrations, and each functional's single points. Doses are 10 Pa of the precursor for 2 s and 100 Pa of each co-reactant for 10 s. optB88-vdW is close kin to rev-vdW-DF2, and RPBE has no dispersion, which can give a molecule a false barrier to landing. The model has only the film's own surface and buries free carbon only where a quantity says so, so it can miss the decomposition that ends a real window. It assumes that by-products never return, so that an uphill cycle can run, that a dose of Si or B limits itself, and that just one layer of a compound film can react in a cycle, and mixes freely. It also assumes that H and a co-reactant's own species don't crowd the precursor's, though in DFT's layers they do. Many windows rest on that, so a note gives rev-vdW-DF2's value with shared crowding where it differs. Each cycle has its own list of steps, whose choice can change a carbon-bearing precursor's growth hundreds of times, and decide whether there is any. A full layer can jam, since a step's products need their whole size in it, which can give a false lack of growth. Growth can be very sensitive to those sizes: making one residue 7% smaller cut one cycle's a hundredfold, and giving fragments that differ only in H their own sizes, in place of one, moved some onsets by over 200 K, in several functionals alike. Growth counts as the film's where it's near its composition, the precursor doesn't go on depositing with its residues, and no one foreign solid stays favoured, with over one atom a nm² of its foreign elements on the face, through all the doses (in unlimited growth, the precursor's) of the last cycle, or of most of the last ones where they swing. One usually is after some dose, so a real film may be impure. Growth doesn't count as self-limited where a longer dose of the precursor, or of a co-reactant with Al or Zn, was found to raise the deposit steeply, to several layers. All four functionals put every checked deposition from a halide, a carbonyl or RuO4 too far uphill, by about half of its enthalpy's mean size, so a lack of growth, or etching, may be false even where they agree. This model missed our pass mark against published processes (70% of each outcome right, and temperatures within 50 K, better than guessing their median and 75% in order). So did an earlier version, whose cases guided its changes. It ran at its own doses, on flat faces, and is fitted to no case, but wasn't built blind to any. Growth counted, self-limited or not, at any temperature that the paper tried, unless one foreign solid stayed favoured. The figures are rev-vdW-DF2's. Its new cases are too few for a pass. Of 6 processes that grew the metal, it grew it in 3, but all of those are just old cases with one more dose. In 6 that grew an oxide or a nitride, it grew no metal, but nothing else either. For 7 precursors, its temperatures of decomposition were a mean 219 K from the published ones (42% of the absolute temperature; +162 K with its sign), or 120 K (23%; +40 K) if their carbon can become graphite, against 85 K for guessing their median. Many of the published ones are only upper bounds, and one is disputed. On the old cases, which are no test of the changes, it grew the metal in 19 of the 24 that did (RPBE in 4, and rev-vdW-DF2 in 2 if every adsorbate crowds every other), and wrongly in 3 of the 11 that didn't. It was off by 78 K (16%; +58 K) in 18 lowest reported temperatures of growth, against 47 K for guessing, and by 267 K (50%; +255 K) in 8 of decomposition, or 126 K (24%; +37 K) with graphite, against 86 K. Temperatures outside 50 to 650 °C count as those ends, and without graphite 9 of the 15 precursors didn't decompose below 650 °C. Most of the processes that grew the metal burn the ligands of Ru, Rh or Ir, and none confirms the model's growth from a chloride, or of a silicide or an aluminide. The model also missed our pass mark on published processes for Co, Cu, Ni, Pt, W and four nitrides, with no silicide or aluminide among them. They were listed beforehand, but the model was then changed after runs on closely related cycles, and a few weren't calculated. In rev-vdW-DF2 it grew the metal in 13 of 15 that did (7 if every adsorbate crowds every other, and 4 in RPBE), though two of those were only a Cu precursor's own decomposition. The count stayed at 13 until more of nitrogen's steps were added, which made it 14, but that came after these results had been seen, so the gain is no test. It grew the metal in just 2 of 12 more that had been set aside as poorer tests. It grew a conducting nitride in 2 of 10 that did, and only from 450 °C. Of 28 that gave an oxide, another nitride or nothing, it wrongly grew the conductor in 11 (4 with that crowding), and nothing in 14. With O₂ or O₃ as the only co-reactant, all 12 processes of Co, Cu, Ni and W really gave oxides, but it gave the metal in 7. It was off by a mean 122 K (23% of the absolute temperature; +89 K with its sign) in 11 lowest reported temperatures of growth, most of all on the nitrides, against 79 K for guessing their median. In 11 temperatures of decomposition, many only bounds and none on Cu or Ni, it was off by 264 K (51%; +264 K), or 135 K (26%; +84 K) with graphite, against 66 K. Those figures count as 650 °C the 2 that didn't grow below that, and the 7 that didn't decompose (1 with graphite)."], "members": [{"member": "Ru(0001)", "note": "The precursor's carbon has no sink in the model's main runs, so any that stays shuts the face, and limits the growth by assumption. A lack of deposition by the precursor alone, or a window's upper end, is therefore no sign that it's stable. In the other limit, if its carbon can also become graphite with no barrier, which may be too easy, the precursor alone first goes on depositing at 300 °C in rev-vdW-DF2. Only bare C atoms and chains become graphite, so any other fragments can jam the face, and delay that by over 100 K. RuCl3 (which is assumed to be as volatile as RuI3) leaves as fast as its vapour pressure in the model allows at 425 to 475 °C in rev-vdW-DF2; 375 to 550 °C in r²SCAN+rVV10; 425 to 525 °C in optB88-vdW. That rate is an upper bound, and the pressure can be several powers of ten off, so any etching, onset or end of growth there is unsure.", "rev-vdW-DF2": 573.0, "r²SCAN+rVV10": 623.0, "optB88-vdW": 598.0, "RPBE": 623.0}, {"member": "RuAl(100)", "note": "Any metal from the precursor by itself grows at this compound face's rates, though it would soon cover the face, so such growth may be false. The precursor's carbon has no sink in the model's main runs, so any that stays shuts the face, and limits the growth by assumption. A lack of deposition by the precursor alone, or a window's upper end, is therefore no sign that it's stable. In the other limit, if its carbon can also become graphite with no barrier, which may be too easy, the precursor alone first goes on depositing at 475 °C in rev-vdW-DF2. Only bare C atoms and chains become graphite, so any other fragments can jam the face, and delay that by over 100 K.", "rev-vdW-DF2": 748.0, "r²SCAN+rVV10": 798.0, "optB88-vdW": 798.0, "RPBE": 848.0}, {"member": "RuAl(110)", "note": "Any metal from the precursor by itself grows at this compound face's rates, though it would soon cover the face, so such growth may be false. The precursor's carbon has no sink in the model's main runs, so any that stays shuts the face, and limits the growth by assumption. A lack of deposition by the precursor alone, or a window's upper end, is therefore no sign that it's stable. In the other limit, if its carbon can also become graphite with no barrier, which may be too easy, the precursor alone first goes on depositing at 300 °C in rev-vdW-DF2. Only bare C atoms and chains become graphite, so any other fragments can jam the face, and delay that by over 100 K. RuCl3 (which is assumed to be as volatile as RuI3) leaves as fast as its vapour pressure in the model allows at 425 to 525 °C in rev-vdW-DF2; 375 to 625 °C in r²SCAN+rVV10; 425 to 500 °C in optB88-vdW. That rate is an upper bound, and the pressure can be several powers of ten off, so any etching, onset or end of growth there is unsure.", "rev-vdW-DF2": 573.0, "r²SCAN+rVV10": 648.0, "optB88-vdW": 598.0, "RPBE": 523.0}], "agreement": {"all methods but RPBE": {"on_each_member's_sign": {"agree": 3, "disagree": 0}, "on_each_pair's_order": {"agree": 2, "disagree": 0, "too_close_to_tell": 1}}, "all methods": {"on_each_member's_sign": {"agree": 3, "disagree": 0}, "on_each_pair's_order": {"agree": 2, "disagree": 0, "too_close_to_tell": 1}}, "r²SCAN+rVV10 against rev-vdW-DF2": {"on_each_member's_sign": {"agree": 3, "disagree": 0}, "on_each_pair's_order": {"agree": 2, "disagree": 0, "too_close_to_tell": 1}, "mean_difference": 58.3, "mean_absolute_difference_as_percent_of_the_mean_size": 9.2, "mean_absolute_difference_in_changes_between_members_as_percent_of_their_mean_size": 14.3}, "optB88-vdW against rev-vdW-DF2": {"on_each_member's_sign": {"agree": 3, "disagree": 0}, "on_each_pair's_order": {"agree": 2, "disagree": 0, "too_close_to_tell": 1}, "mean_difference": 33.3, "mean_absolute_difference_as_percent_of_the_mean_size": 5.3, "mean_absolute_difference_in_changes_between_members_as_percent_of_their_mean_size": 14.3}, "RPBE against rev-vdW-DF2": {"on_each_member's_sign": {"agree": 3, "disagree": 0}, "on_each_pair's_order": {"agree": 2, "disagree": 0, "too_close_to_tell": 1}, "mean_difference": 33.3, "mean_absolute_difference_as_percent_of_the_mean_size": 10.6, "mean_absolute_difference_in_changes_between_members_as_percent_of_their_mean_size": 85.7}}}, {"quantity": "the width of the film's window of self-limited growth up to 400 °C, in K (25 for each temperature in it)", "methods_and_checks": ["Our own mean-field simulations of thermal ALD on one face of the film, every 25 °C from 50 to 650 °C, with rate constants from plane-wave DFT: rev-vdW-DF2's structures and vibrations, and each functional's single points. Doses are 10 Pa of the precursor for 2 s and 100 Pa of each co-reactant for 10 s. optB88-vdW is close kin to rev-vdW-DF2, and RPBE has no dispersion, which can give a molecule a false barrier to landing. The model has only the film's own surface and buries free carbon only where a quantity says so, so it can miss the decomposition that ends a real window. It assumes that by-products never return, so that an uphill cycle can run, that a dose of Si or B limits itself, and that just one layer of a compound film can react in a cycle, and mixes freely. It also assumes that H and a co-reactant's own species don't crowd the precursor's, though in DFT's layers they do. Many windows rest on that, so a note gives rev-vdW-DF2's value with shared crowding where it differs. Each cycle has its own list of steps, whose choice can change a carbon-bearing precursor's growth hundreds of times, and decide whether there is any. A full layer can jam, since a step's products need their whole size in it, which can give a false lack of growth. Growth can be very sensitive to those sizes: making one residue 7% smaller cut one cycle's a hundredfold, and giving fragments that differ only in H their own sizes, in place of one, moved some onsets by over 200 K, in several functionals alike. Growth counts as the film's where it's near its composition, the precursor doesn't go on depositing with its residues, and no one foreign solid stays favoured, with over one atom a nm² of its foreign elements on the face, through all the doses (in unlimited growth, the precursor's) of the last cycle, or of most of the last ones where they swing. One usually is after some dose, so a real film may be impure. Growth doesn't count as self-limited where a longer dose of the precursor, or of a co-reactant with Al or Zn, was found to raise the deposit steeply, to several layers. All four functionals put every checked deposition from a halide, a carbonyl or RuO4 too far uphill, by about half of its enthalpy's mean size, so a lack of growth, or etching, may be false even where they agree. This model missed our pass mark against published processes (70% of each outcome right, and temperatures within 50 K, better than guessing their median and 75% in order). So did an earlier version, whose cases guided its changes. It ran at its own doses, on flat faces, and is fitted to no case, but wasn't built blind to any. Growth counted, self-limited or not, at any temperature that the paper tried, unless one foreign solid stayed favoured. The figures are rev-vdW-DF2's. Its new cases are too few for a pass. Of 6 processes that grew the metal, it grew it in 3, but all of those are just old cases with one more dose. In 6 that grew an oxide or a nitride, it grew no metal, but nothing else either. For 7 precursors, its temperatures of decomposition were a mean 219 K from the published ones (42% of the absolute temperature; +162 K with its sign), or 120 K (23%; +40 K) if their carbon can become graphite, against 85 K for guessing their median. Many of the published ones are only upper bounds, and one is disputed. On the old cases, which are no test of the changes, it grew the metal in 19 of the 24 that did (RPBE in 4, and rev-vdW-DF2 in 2 if every adsorbate crowds every other), and wrongly in 3 of the 11 that didn't. It was off by 78 K (16%; +58 K) in 18 lowest reported temperatures of growth, against 47 K for guessing, and by 267 K (50%; +255 K) in 8 of decomposition, or 126 K (24%; +37 K) with graphite, against 86 K. Temperatures outside 50 to 650 °C count as those ends, and without graphite 9 of the 15 precursors didn't decompose below 650 °C. Most of the processes that grew the metal burn the ligands of Ru, Rh or Ir, and none confirms the model's growth from a chloride, or of a silicide or an aluminide. The model also missed our pass mark on published processes for Co, Cu, Ni, Pt, W and four nitrides, with no silicide or aluminide among them. They were listed beforehand, but the model was then changed after runs on closely related cycles, and a few weren't calculated. In rev-vdW-DF2 it grew the metal in 13 of 15 that did (7 if every adsorbate crowds every other, and 4 in RPBE), though two of those were only a Cu precursor's own decomposition. The count stayed at 13 until more of nitrogen's steps were added, which made it 14, but that came after these results had been seen, so the gain is no test. It grew the metal in just 2 of 12 more that had been set aside as poorer tests. It grew a conducting nitride in 2 of 10 that did, and only from 450 °C. Of 28 that gave an oxide, another nitride or nothing, it wrongly grew the conductor in 11 (4 with that crowding), and nothing in 14. With O₂ or O₃ as the only co-reactant, all 12 processes of Co, Cu, Ni and W really gave oxides, but it gave the metal in 7. It was off by a mean 122 K (23% of the absolute temperature; +89 K with its sign) in 11 lowest reported temperatures of growth, most of all on the nitrides, against 79 K for guessing their median. In 11 temperatures of decomposition, many only bounds and none on Cu or Ni, it was off by 264 K (51%; +264 K), or 135 K (26%; +84 K) with graphite, against 66 K. Those figures count as 650 °C the 2 that didn't grow below that, and the 7 that didn't decompose (1 with graphite)."], "members": [{"member": "Ru(0001)", "note": "The precursor's carbon has no sink in the model's main runs, so any that stays shuts the face, and limits the growth by assumption. A lack of deposition by the precursor alone, or a window's upper end, is therefore no sign that it's stable. In the other limit, if its carbon can also become graphite with no barrier, which may be too easy, the precursor alone first goes on depositing at 300 °C in rev-vdW-DF2. Only bare C atoms and chains become graphite, so any other fragments can jam the face, and delay that by over 100 K. No calculated solid limits how fast AlHCl2 can leave, so that volatility is assumed. AlCl or RuCl3 (which is assumed to be as volatile as RuI3) leaves as fast as its vapour pressure in the model allows at 175 to 225 and 425 to 475 °C in rev-vdW-DF2; 275 to 550 °C in r²SCAN+rVV10; 150 to 225 and 425 to 525 °C in optB88-vdW. That rate is an upper bound, and the pressure can be several powers of ten off, so any etching, onset or end of growth there is unsure. At 175 °C in rev-vdW-DF2; 300 °C in r²SCAN+rVV10; 175 °C in optB88-vdW the cycles don't settle, but swing, and their mean is given. Such swings need the model's uniform layer, and may not be real. Near or below the simulated amounts of AlCl*, DFT's layers rebuild the face or react, so their saturation is unsure, and a real face may go on reacting.", "rev-vdW-DF2": 0.0, "r²SCAN+rVV10": 0.0, "optB88-vdW": 0.0}, {"member": "RuAl(100)", "note": "Any metal from the precursor by itself grows at this compound face's rates, though it would soon cover the face, so such growth may be false. The precursor's carbon has no sink in the model's main runs, so any that stays shuts the face, and limits the growth by assumption. A lack of deposition by the precursor alone, or a window's upper end, is therefore no sign that it's stable. In the other limit, if its carbon can also become graphite with no barrier, which may be too easy, the precursor alone first goes on depositing at 475 °C in rev-vdW-DF2. Only bare C atoms and chains become graphite, so any other fragments can jam the face, and delay that by over 100 K. No calculated solid limits how fast AlH3 can leave, so that volatility is assumed.", "rev-vdW-DF2": 0.0, "r²SCAN+rVV10": 0.0, "optB88-vdW": 0.0, "RPBE": 0.0}, {"member": "RuAl(110)", "note": "Any metal from the precursor by itself grows at this compound face's rates, though it would soon cover the face, so such growth may be false. The precursor's carbon has no sink in the model's main runs, so any that stays shuts the face, and limits the growth by assumption. A lack of deposition by the precursor alone, or a window's upper end, is therefore no sign that it's stable. In the other limit, if its carbon can also become graphite with no barrier, which may be too easy, the precursor alone first goes on depositing at 300 °C in rev-vdW-DF2. Only bare C atoms and chains become graphite, so any other fragments can jam the face, and delay that by over 100 K. No calculated solid limits how fast AlHCl2 can leave, so that volatility is assumed. AlCl or RuCl3 (which is assumed to be as volatile as RuI3) leaves as fast as its vapour pressure in the model allows at 200 to 225 and 425 to 525 °C in rev-vdW-DF2; 300 to 625 °C in r²SCAN+rVV10; 150 to 225 and 425 to 500 °C in optB88-vdW. That rate is an upper bound, and the pressure can be several powers of ten off, so any etching, onset or end of growth there is unsure. At 275 to 300 °C in r²SCAN+rVV10; 50 °C in optB88-vdW the cycles don't settle, but swing, and their mean is given. Such swings need the model's uniform layer, and may not be real. In rev-vdW-DF2 at 100 to 400 °C a dose converts or removes nearly all of the main solid in the one layer within reach, so with a deeper reach it might go on.", "rev-vdW-DF2": 0.0, "r²SCAN+rVV10": 0.0, "optB88-vdW": 0.0, "RPBE": 0.0}]}]}